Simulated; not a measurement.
{"material": "Fm-3m RbCl(100) on I4₁/amd HfSiO₄(110)", "family": "junctions of semiconductors and insulators", "design": {"substrate": "HfSiO4", "film": "RbCl", "fit": 1}, "method": "One abrupt interface between two stoichiometric slabs in vacuum, at 0 K, with the film strained to the substrate. Indices are on the axes of each space group's standard setting. Each crystal was relaxed beforehand in r²SCAN+rVV10 in VASP. The learned potential PET-MAD ranked its faces and endings, and with D3 chose the arrangement, and but for magnetic metals and some other magnets set the film's thinning and inner displacements and each slab's far face, which DFT holds as they are. r²SCAN+rVV10 in our DFT code (PAW, 480 eV, dipole correction) relaxed up to 6 Å on each side of the interface, and the same atoms of each slab alone, for up to three pairs of endings. The values are those of the pair with the highest work of separation less the cost of its two cuts, which is the potential's less what the bare slabs gain in DFT. Band edges are those of the unstrained bulk crystals in HSE06, plus any spin–orbit shift from r²SCAN in VASP, lined up by the atoms' potentials in each slab's middle, and followed to the interface along any field there.", "check_against_measurements": {"summary": "The valence offsets were compared with published measurements on 103 pairs, whatever face was measured, and the conduction offsets on 40, many of them derived from measured gaps. They were 0.91 and 0.93 eV off (root mean square). Half of the valence offsets were within 0.38 eV, but 19 missed by over 1 eV, and the worst by 3.9 eV. Sorted afterwards, those with a face that is said to be made neutral by a partly filled plane, or with a warning of a field, did no better than predicting no change, and those with a gap of over 6 eV were about 1.2 eV off. The work and the dipole are unchecked. About a fifth of the library was added after this comparison: most of its magnets, ordered alloys and semimetals, every crystal of over 24 atoms, and those with Pr, Nd or a noble gas.", "properties": {"valence offset": {"bar": "missed, with a mean error in a change of 0.92 eV, against a bar of 0.35 and 1.76 for predicting no change", "least_change_taken_as_resolved": "0.95 eV"}, "conduction offset": {"bar": "missed, with a mean error in a change of 0.70 eV, against a bar of 0.35 and 1.42 for predicting no change", "least_change_taken_as_resolved": "0.95 eV"}}}, "known_limit": "Our DFT code often warns that a k-mesh, which is shifted off Γ, lacks the crystal's symmetry. For 107 bulk crystals with that warning, the HSE06 gaps were within 0.1 eV of VASP's. Its effect on the slabs is untested.", "warnings": ["Nothing tests how far the two crystals would react in time, or whether this interface could be grown. Other faces, endings or oxygen contents can give very different values."], "caution": "Some of these results are doubtful; see the notes after them.", "substrate": {"formula": "HfSiO4", "space_group": "I4_1/amd", "lattice_lengths_A": [6.557, 6.557, 5.963], "face": "(110)", "cells_in_the_ending": 1, "outer_planes_before_relaxing": "O₂, HfSi at 0.9 Å, O₂ at 1.7 Å, O₂ at 2.3 Å", "on_the_relaxed_bare_face": "each element's outermost atom lies at a depth of 0.0 Å for O, 0.8 Å for Si and 1.0 Å for Hf", "hse06_gap_eV": 7.29, "r2scan_rvv10_gap_without_spin_orbit_coupling_eV": 6.06, "spin_orbit_coupling_included": true, "bare_ionisation_energy_eV": 9.47, "bare_electron_affinity_eV": 2.18}, "film": {"formula": "RbCl", "space_group": "Fm-3m", "lattice_lengths_A": [6.553, 6.553, 6.553], "face": "(100)", "cells_in_the_ending": 1, "outer_planes_before_relaxing": "RbCl, RbCl at 3.3 Å", "on_the_relaxed_bare_face": "each element's outermost atom lies at a depth of 0.0 Å for Cl and 0.0 Å for Rb", "note": "The lattice lengths are the unstrained crystal's, and the bare levels the strained film's.", "hse06_gap_eV": 6.29, "r2scan_rvv10_gap_without_spin_orbit_coupling_eV": 5.52, "spin_orbit_coupling_included": true, "bare_ionisation_energy_eV": 6.93, "bare_electron_affinity_eV": 0.64}, "fit": "4 cells of RbCl(100) on 3 of HfSiO₄(110), with [01-1] along [1-10], in 82.9 Å² and 192 atoms; the film is strained by +0.1% and −3.5% in the plane and +0.5% along its normal", "values": {"valence_offset_eV": 0.81, "conduction_offset_eV": -0.18, "work_of_separation_J_per_m2": 0.31, "shortest_distance_across_A": 2.64, "interface_dipole_eV": -1.72, "alignment": "straddling (type I), with the lower conduction edge in RbCl and the higher valence edge in RbCl"}, "standard_errors": {}, "definitions": {"valence_offset_eV": "The film's valence edge less the substrate's.", "conduction_offset_eV": "The film's conduction edge less the substrate's.", "work_of_separation_J_per_m2": "The energy to part the interface into two relaxed slabs, with the film still strained.", "shortest_distance_across_A": "The shortest distance between an atom of the substrate and one of the film.", "interface_dipole_eV": "How far joining raises the film's levels against the substrate's, from where a common vacuum level puts them."}, "search": ["the learned potential PET-MAD, with D3's dispersion, relaxed 32 placings, and has a work of separation of 0.29 J/m² for this one", "HfSiO₄ ends, before relaxing and in one cell of its face, in O₂, HfSi at 0.9 Å, O₂ at 1.7 Å, O₂ at 2.3 Å", "RbCl ends, before relaxing and in one cell of its face, in RbCl, RbCl at 3.3 Å"], "other_endings": [], "bonding": "shortest distance across 2.64 Å (Cl–Hf, the film's atom first); contacts within 1.17 times their covalent radii and 0.7 Å of both atoms' shortest: Cl–Hf 1.2 per nm² at 2.64 Å, Rb–O 7.2 per nm² at 2.83–3.20 Å, Rb–Si 1.2 per nm² at 3.50 Å, Rb–Hf 1.2 per nm² at 3.78 Å", "structure": {"cell_A": [[-7.8, 5.015, 0.0], [-0.937, -10.03, 0.0], [0.0, 0.0, 51.2]], "symbols": "O O Hf Si O O O O Hf Si O O O O Hf Si O O O O Hf Si O O O O Hf Si O O O O Hf Si O O O O Hf Si O O O O Hf Si O O O O Hf Si O O O O Hf Si O O O O Hf Si O O O O Hf Si O O O O Hf Si O O O O Hf Si O O O O Hf Si O O O O Hf Si O O O O Hf Si O O O O Hf Si O O O O Hf Si O O O O Hf Si O O O O Hf Si O O O O Hf Si O O O O Hf Si O O O O Hf Si O O Rb Cl Rb Cl Rb Cl Rb Cl Rb Cl Rb Cl Rb Cl Rb Cl Rb Cl Rb Cl Rb Cl Rb Cl Rb Cl Rb Cl Rb Cl Rb Cl Rb Cl Rb Cl Rb Cl Rb Cl Rb Cl Rb Cl Rb Cl Rb Cl", "substrate_atoms": 144, "positions_from_the_learned_potential_A": [[-6.86, 1.08, 6.9], [-4.15, -1.09, 6.89], [-0.47, -5.02, 7.95], [-6.66, 2.51, 7.68], [-8.0, 2.21, 8.64], [-3.03, -2.2, 8.65], [-1.91, -4.59, 9.33], [-1.33, -0.42, 9.34], [-1.61, -2.51, 10.15], [-5.51, 0.0, 10.19], [-3.36, -3.65, 11.04], [-7.66, 3.65, 11.04], [-2.62, -1.36, 11.63], [-0.6, -3.65, 11.63], [-6.66, 2.51, 12.5], [-0.47, -5.02, 12.5], [-4.06, -0.44, 13.35], [-6.96, 0.44, 13.35], [-0.31, -2.07, 13.96], [-2.92, -2.95, 13.96], [-5.51, -0.0, 14.81], [-1.61, -2.51, 14.81], [-1.75, -1.14, 15.67], [-1.47, -3.88, 15.67], [-6.52, 1.14, 16.27], [-4.51, -1.14, 16.27], [-0.47, -5.02, 17.13], [-6.66, 2.51, 17.13], [-7.96, 2.07, 17.99], [-3.06, -2.07, 17.99], [-1.92, -4.57, 18.59], [-1.3, -0.44, 18.59], [-1.61, -2.51, 19.45], [-5.51, -0.0, 19.45], [-3.36, -3.66, 20.33], [-7.67, 3.66, 20.33], [-2.63, -1.36, 20.92], [-0.6, -3.65, 20.92], [-6.65, 2.5, 21.79], [-8.26, -0.0, 21.76], [-4.07, -0.42, 22.64], [-6.95, 0.42, 22.63], [-0.27, -2.21, 23.32], [-2.95, -2.81, 23.29], [-3.23, -5.02, 23.96], [-1.62, -2.52, 24.27], [-1.39, -1.11, 25.09], [-1.86, -3.94, 25.07], [-2.28, -8.95, 6.9], [-6.44, 3.93, 6.89], [-2.76, -0.0, 7.95], [-2.08, -7.52, 7.68], [-3.43, -7.82, 8.64], [-5.32, 2.81, 8.65], [-4.19, 0.43, 9.33], [-4.55, -5.44, 9.34], [-4.84, -7.52, 10.15], [-0.94, -10.03, 10.19], [-5.64, 1.36, 11.04], [-3.09, -6.38, 11.04], [-5.84, -6.38, 11.63], [-2.89, 1.36, 11.63], [-2.08, -7.52, 12.5], [-2.76, -0.0, 12.5], [-7.28, -5.46, 13.35], [-1.45, 0.44, 13.35], [-3.53, -7.08, 13.96], [-5.2, 2.07, 13.96], [-0.0, 0.0, 14.81], [-4.84, -7.52, 14.81], [-4.98, -6.15, 15.67], [-3.76, 1.14, 15.67], [-1.94, -8.89, 16.27], [-6.8, 3.88, 16.27], [-2.76, 0.0, 17.13], [-2.08, -7.52, 17.13], [-3.38, -7.96, 17.99], [-5.35, 2.95, 17.99], [-4.21, 0.44, 18.59], [-4.53, -5.46, 18.59], [-4.84, -7.52, 19.45], [-0.0, 0.0, 19.45], [-5.65, 1.36, 20.33], [-3.09, -6.37, 20.33], [-5.86, -6.38, 20.92], [-2.89, 1.36, 20.92], [-2.08, -7.53, 21.78], [-2.76, -0.0, 21.77], [-7.3, -5.44, 22.63], [-1.44, 0.42, 22.64], [-3.49, -7.22, 23.31], [-5.23, 2.21, 23.31], [-5.52, -0.01, 24.02], [-4.84, -7.51, 24.27], [-4.6, -6.09, 25.07], [-4.14, 1.11, 25.09], [-4.57, -3.94, 6.9], [-1.86, -6.1, 6.89], [-5.98, -5.02, 7.95], [-4.37, -2.51, 7.68], [-5.72, -2.8, 8.64], [-0.75, -7.22, 8.65], [-7.42, -4.59, 9.33], [-6.84, -0.42, 9.34], [-7.13, -2.51, 10.15], [-3.23, -5.01, 10.19], [-1.07, -8.67, 11.04], [-5.38, -1.36, 11.04], [-8.13, -1.36, 11.63], [-6.12, -3.65, 11.63], [-4.37, -2.51, 12.5], [-5.98, -5.02, 12.5], [-1.77, -5.46, 13.35], [-4.68, -4.57, 13.35], [-5.82, -2.07, 13.96], [-8.43, -2.95, 13.96], [-3.22, -5.02, 14.81], [-7.12, -2.51, 14.81], [-7.26, -1.14, 15.67], [-6.99, -3.88, 15.67], [-4.23, -3.88, 16.27], [-2.22, -6.15, 16.27], [-5.98, -5.02, 17.13], [-4.37, -2.51, 17.13], [-5.67, -2.95, 17.99], [-0.78, -7.08, 17.99], [-7.43, -4.57, 18.59], [-6.82, -0.44, 18.59], [-7.12, -2.51, 19.45], [-3.22, -5.02, 19.45], [-1.07, -8.67, 20.33], [-5.38, -1.36, 20.33], [-8.13, -1.36, 20.91], [-6.12, -3.65, 20.92], [-4.37, -2.5, 21.78], [-5.99, -5.01, 21.76], [-1.78, -5.44, 22.61], [-4.67, -4.59, 22.62], [-5.77, -2.19, 23.31], [-8.46, -2.83, 23.28], [-7.8, 5.01, 24.01], [-7.13, -2.51, 24.23], [-6.95, -1.1, 25.05], [-7.33, -3.91, 25.06], [-7.92, 0.61, 44.31], [-4.76, 1.24, 44.31], [-4.75, 1.24, 41.04], [-7.91, 0.62, 41.05], [-7.92, 0.61, 37.75], [-4.76, 1.23, 37.75], [-4.76, 1.23, 34.45], [-7.92, 0.61, 34.45], [-7.9, 0.62, 31.16], [-4.72, 1.23, 31.24], [-4.68, 1.29, 27.94], [-7.83, 0.66, 28.02], [-4.02, -1.89, 44.31], [-0.86, -1.27, 44.31], [-0.85, -1.26, 41.04], [-4.01, -1.89, 41.05], [-4.02, -1.9, 37.75], [-0.86, -1.27, 37.75], [-0.86, -1.27, 34.45], [-4.02, -1.9, 34.45], [-4.04, -1.91, 30.99], [-0.9, -1.26, 31.24], [-0.92, -1.29, 27.94], [-4.07, -1.88, 27.62], [-2.54, -8.16, 44.31], [-7.18, -2.52, 44.31], [-7.17, -2.52, 41.04], [-2.53, -8.16, 41.05], [-2.54, -8.17, 37.75], [-7.18, -2.53, 37.75], [-7.18, -2.53, 34.45], [-2.54, -8.17, 34.45], [-2.51, -8.15, 31.03], [-7.17, -2.52, 31.21], [-7.17, -2.51, 27.81], [-2.48, -8.15, 27.73], [-6.44, -5.66, 44.31], [-3.28, -5.03, 44.31], [-3.27, -5.03, 41.04], [-6.43, -5.65, 41.05], [-6.44, -5.66, 37.75], [-3.28, -5.04, 37.75], [-3.28, -5.04, 34.45], [-6.44, -5.66, 34.45], [-6.46, -5.67, 31.15], [-3.28, -5.02, 31.18], [-3.27, -5.02, 27.83], [-6.51, -5.68, 28.01]], "relaxed_positions_A": [[-6.86, 1.08, 6.9], [-4.15, -1.09, 6.89], [-0.47, -5.02, 7.95], [-6.66, 2.51, 7.68], [-8.0, 2.21, 8.64], [-3.03, -2.2, 8.65], [-1.91, -4.59, 9.33], [-1.33, -0.42, 9.34], [-1.61, -2.51, 10.15], [-5.51, 0.0, 10.19], [-3.36, -3.65, 11.04], [-7.66, 3.65, 11.04], [-2.62, -1.36, 11.63], [-0.6, -3.65, 11.63], [-6.66, 2.51, 12.5], [-0.47, -5.02, 12.5], [-4.06, -0.44, 13.35], [-6.96, 0.44, 13.35], [-0.31, -2.07, 13.96], [-2.92, -2.95, 13.96], [-5.51, 0.0, 14.81], [-1.61, -2.51, 14.81], [-1.75, -1.14, 15.67], [-1.47, -3.88, 15.67], [-6.52, 1.14, 16.27], [-4.51, -1.14, 16.27], [-0.47, -5.02, 17.13], [-6.66, 2.51, 17.13], [-7.96, 2.07, 17.99], [-3.06, -2.07, 17.99], [-1.92, -4.57, 18.59], [-1.3, -0.44, 18.59], [-1.61, -2.51, 19.45], [-5.51, 0.0, 19.45], [-3.36, -3.65, 20.31], [-7.67, 3.65, 20.32], [-2.65, -1.35, 20.9], [-0.59, -3.66, 20.92], [-6.64, 2.49, 21.8], [-8.21, -0.01, 21.78], [-4.09, -0.44, 22.65], [-6.89, 0.41, 22.64], [-0.27, -2.2, 23.31], [-2.92, -2.83, 23.25], [-3.21, -4.99, 23.94], [-1.62, -2.5, 24.25], [-1.38, -1.09, 25.07], [-1.86, -3.91, 25.07], [-2.28, -8.95, 6.9], [-6.44, 3.93, 6.89], [-2.76, -0.0, 7.95], [-2.08, -7.52, 7.68], [-3.43, -7.82, 8.64], [-5.32, 2.81, 8.65], [-4.19, 0.43, 9.33], [-4.55, -5.44, 9.34], [-4.84, -7.52, 10.15], [-0.94, -10.03, 10.19], [-5.64, 1.36, 11.04], [-3.09, -6.38, 11.04], [-5.84, -6.38, 11.63], [-2.89, 1.36, 11.63], [-2.08, -7.52, 12.5], [-2.76, 0.0, 12.5], [-7.28, -5.46, 13.35], [-1.45, 0.44, 13.35], [-3.53, -7.08, 13.96], [-5.2, 2.07, 13.96], [0.0, 0.0, 14.81], [-4.84, -7.52, 14.81], [-4.98, -6.15, 15.67], [-3.76, 1.14, 15.67], [-1.94, -8.89, 16.27], [-6.8, 3.88, 16.27], [-2.76, 0.0, 17.13], [-2.08, -7.52, 17.13], [-3.38, -7.96, 17.99], [-5.35, 2.95, 17.99], [-4.21, 0.44, 18.59], [-4.53, -5.46, 18.59], [-4.84, -7.52, 19.45], [0.0, 0.0, 19.45], [-5.65, 1.37, 20.31], [-3.09, -6.38, 20.32], [-5.85, -6.37, 20.88], [-2.92, 1.37, 20.92], [-2.1, -7.53, 21.77], [-2.79, -0.0, 21.77], [-7.3, -5.44, 22.59], [-1.47, 0.42, 22.62], [-3.48, -7.18, 23.3], [-5.21, 2.28, 23.27], [-5.47, -0.12, 24.14], [-4.84, -7.46, 24.24], [-4.6, -6.03, 25.05], [-4.13, 1.2, 25.1], [-4.57, -3.94, 6.9], [-1.86, -6.1, 6.89], [-5.98, -5.02, 7.95], [-4.37, -2.51, 7.68], [-5.72, -2.8, 8.64], [-0.75, -7.22, 8.65], [-7.42, -4.59, 9.33], [-6.84, -0.42, 9.34], [-7.13, -2.51, 10.15], [-3.23, -5.01, 10.19], [-1.07, -8.67, 11.04], [-5.38, -1.36, 11.04], [-8.13, -1.36, 11.63], [-6.12, -3.65, 11.63], [-4.37, -2.51, 12.5], [-5.98, -5.02, 12.5], [-1.77, -5.46, 13.35], [-4.68, -4.57, 13.35], [-5.82, -2.07, 13.96], [-8.43, -2.95, 13.96], [-3.22, -5.02, 14.81], [-7.12, -2.51, 14.81], [-7.26, -1.14, 15.67], [-6.99, -3.88, 15.67], [-4.23, -3.88, 16.27], [-2.22, -6.15, 16.27], [-5.98, -5.02, 17.13], [-4.37, -2.51, 17.13], [-5.67, -2.95, 17.99], [-0.78, -7.08, 17.99], [-7.43, -4.57, 18.59], [-6.82, -0.44, 18.59], [-7.12, -2.51, 19.45], [-3.22, -5.02, 19.45], [-1.09, -8.66, 20.31], [-5.37, -1.36, 20.32], [-8.11, -1.37, 20.91], [-6.12, -3.65, 20.89], [-4.38, -2.5, 21.78], [-5.99, -5.02, 21.74], [-1.74, -5.46, 22.62], [-4.66, -4.59, 22.58], [-5.81, -2.22, 23.29], [-8.47, -2.9, 23.22], [-7.8, 5.01, 23.97], [-7.18, -2.52, 24.18], [-7.15, -1.08, 24.94], [-7.37, -3.91, 25.05], [-7.91, 0.65, 44.33], [-4.76, 1.28, 44.33], [-4.74, 1.28, 41.06], [-7.91, 0.66, 41.07], [-7.91, 0.65, 37.76], [-4.75, 1.27, 37.76], [-4.75, 1.27, 34.47], [-7.91, 0.65, 34.47], [-7.9, 0.65, 31.21], [-4.7, 1.23, 31.18], [-4.71, 1.39, 27.87], [-7.86, 0.72, 28.08], [-4.01, -1.85, 44.33], [-0.86, -1.23, 44.33], [-0.84, -1.22, 41.06], [-4.01, -1.85, 41.07], [-4.01, -1.86, 37.76], [-0.85, -1.23, 37.76], [-0.85, -1.23, 34.47], [-4.01, -1.86, 34.47], [-4.04, -1.87, 31.29], [-0.93, -1.22, 31.18], [-0.88, -1.22, 27.87], [-4.41, -1.6, 26.05], [-2.53, -8.12, 44.33], [-7.17, -2.48, 44.33], [-7.16, -2.48, 41.06], [-2.53, -8.12, 41.07], [-2.53, -8.13, 37.76], [-7.17, -2.49, 37.76], [-7.17, -2.49, 34.47], [-2.53, -8.13, 34.47], [-2.49, -8.08, 31.1], [-7.13, -2.48, 31.14], [-7.2, -2.44, 27.68], [-2.5, -8.11, 27.83], [-6.43, -5.62, 44.33], [-3.27, -4.99, 44.33], [-3.26, -4.99, 41.06], [-6.43, -5.61, 41.07], [-6.43, -5.62, 37.76], [-3.27, -4.99, 37.76], [-3.27, -4.99, 34.47], [-6.43, -5.62, 34.47], [-6.47, -5.65, 31.21], [-3.29, -4.95, 31.1], [-3.27, -5.01, 27.73], [-6.47, -5.57, 28.09]], "largest_force_eV_per_A": 0.045}, "notes_on_the_results": {"warnings": ["The joined cell has rearranged, moving an atom of Cl in RbCl by 1.9 Å, and another search could end elsewhere."]}, "run_times": ["structure search with the learned potential PET-MAD and D3 (192 atoms): 488 s on 16 vCPUs (AMD EPYC).", "r²SCAN+rVV10 potentials and edges of a bulk crystal in our DFT code, 2 runs (2 to 12 atoms): 4 to 7 s each on 16 vCPUs (AMD EPYC).", "HSE06 band edges of a bulk crystal in our DFT code, 2 runs (2 to 12 atoms): 5 to 29 s each on 16 vCPUs (AMD EPYC, Intel Xeon).", "r²SCAN+rVV10 relaxation of a slab in our DFT code, 3 runs (48 to 192 atoms): 19 to 673 s each on 16 vCPUs (AMD EPYC, Intel Xeon).", "r²SCAN+rVV10 single point of a slab in our DFT code (192 atoms): 180 s on 60 vCPUs (AMD EPYC).", "r²SCAN+rVV10 single point of a slab in our DFT code, 2 runs (48 to 144 atoms): 56 to 154 s each on 16 vCPUs (AMD EPYC)."]}